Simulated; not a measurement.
{"formula": "Y10In3As3", "space_group": "P-62m", "property": "plasma frequency and Fermi velocity", "method": {"name": "r²SCAN", "program": "The DFT code and BoltzTraP2 26.3.1", "known_error": "In our tests on 28 metals, its plasma frequencies missed the measured ones by 13% in the median and were mostly too high, most of all in the magnets Fe and FeSn, at 1.7 and 2.6 times the measured."}, "notes": ["BoltzTraP2 interpolated the bands from 60 irreducible k-points. The sums over the Fermi surface are at 300 K, without spin–orbit coupling. The plasma frequency is Drude's, unscreened. All electrons are taken to have one mean free path λ, which isn't calculated. Correlations that make electrons heavier are left out.", "These are the figures of the magnetic order that is given, and can change much with that order."], "caution": "The crystal's structure or ground state is in some doubt; see the notes after the results.", "values": {"plasma_frequency_eV": 1.2, "rms_fermi_velocity_1e5_m_per_s": 2.11, "resistivity_times_mean_free_path_1e-16_ohm_m2": 81.0, "lowest_plasma_frequency_eV": 1.05, "highest_plasma_frequency_eV": 1.27, "resistivity_times_mean_free_path_along_best_axis_1e-16_ohm_m2": 78.9, "resistivity_times_mean_free_path_along_worst_axis_1e-16_ohm_m2": 82.1, "spin_polarisation_of_current_percent": 53}, "structure": {"cell": {"a": 8.71, "c": 6.512}, "sites": [["Y", "3f", 0.2388, 0, 0], ["Y", "3g", 0.7575, 0, 0.5], ["Y", "4h", "1/3", "2/3", 0.2547], ["In", "3f", 0.6028, 0, 0], ["As", "3g", 0.3877, 0, 0.5]], "relaxed_in": "r²SCAN", "starting_structure": "a guess, made by putting other elements into a known structure and scaling its cell"}, "ground_state": {"method": "r²SCAN", "program": "dft", "energy_above_hull_meV_per_atom": 71, "magnetic_order": "ferromagnetic", "kind_of_order_is_decided_in_this_method": false}, "notes_on_the_results": {"notes": ["The plasma frequency is 1.27 eV in the ab plane and 1.05 along c, with a root mean square of 1.20.", "The resistivity times λ is 82.1 × 10⁻¹⁶ Ω m² in the ab plane and 78.9 along c, with a harmonic mean of 81.0.", "The mean plasma frequency is 1.05 eV for the majority spin and 0.58 eV for the minority spin, which add in squares. In these sums the two spins have 0.14 and 0.19 states per eV and atom, with root-mean-square velocities of 2.85 and 1.35 × 10⁵ m/s. With one relaxation time, the current's spin polarisation is 53%, in favour of the majority spin.", "The remaining notes are on the crystal's structure and ground state.", "The magnetic order is undecided, since a rougher run with opposed spins, which are slight within the atomic spheres, ended near or below parallel spins and wasn't followed up. DFT often gives a metal weak moments that the real one lacks, so this one's may not be real."]}, "run_times": {"this_property": ["r²SCAN single point with band energies, 3 runs (16 atoms, 288 k-points, spin-polarised): from 33 s (bands at 24 k-points) to 1.8 min (bands at 320 k-points) on 16 vCPUs (AMD EPYC), summing to 3.3 min.", "BoltzTraP2, band interpolation and Boltzmann transport, 2 runs (16 atoms): 3 s (15 bands, 24 irreducible k-points) and 3 s (18 bands, 60 irreducible k-points) on 4 vCPUs (Intel Xeon).", "Together these used 53 vCPU-minutes."]}}